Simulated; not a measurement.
{"formula": "Y6CuBr10", "space_group": "P-1", "property": "Bader charges", "method": {"name": "r²SCAN+rVV10, with Bader's analysis of the density", "program": "our DFT code", "known_error": "In our tests on over 100 crystals, our DFT code's and VASP's mean charges of an element differed by 0.01 e in the median, and by about 0.3 e at most, in perchlorates, where our DFT code's match a calculation with all the electrons."}, "notes": ["Sites are numbered by element in the order of the structure's list, and are given only where an element's atoms differ by 0.05 e or more.", "A Bader charge is not an oxidation state: in a salt it's usually smaller, and in an alloy it also counts how the atoms share the space.", "Our own script averages the atoms' charges, and gives any maximum of the density on a bond between two like atoms of a non-metal or metalloid to those atoms.", "Electrons between the atoms, as in an electride, count as an atom's unless the density has a maximum there."], "values": {"mean_charges_e": {"Y": 1.76, "Cu": -2.78, "Br": -0.78}, "charges_of_unlike_sites_e": {"Br1": -0.78, "Br2": -0.77, "Br3": -0.78, "Br4": -0.73, "Br5": -0.83}, "mean_basin_volumes_Å3": {"Y": 16.4, "Cu": 32.6, "Br": 37.4}}, "structure": {"cell": {"a": 7.089, "b": 8.965, "c": 8.985, "alpha": 108.26, "beta": 97.15, "gamma": 105.64}, "sites": [["Y", "2i", 0.027, 0.6944, 0.9039], ["Y", "2i", 0.123, 0.0404, 0.7438], ["Y", "2i", 0.3761, 0.1399, 0.1802], ["Cu", "1a", 0, 0, 0], ["Br", "2i", 0.0897, 0.3694, 0.8175], ["Br", "2i", 0.1976, 0.7265, 0.6335], ["Br", "2i", 0.2723, 0.0874, 0.4641], ["Br", "2i", 0.3714, 0.4669, 0.2757], ["Br", "2i", 0.449, 0.8141, 0.0918]], "relaxed_in": "r²SCAN+rVV10", "starting_structure": "a guess, made by putting other elements into another crystal's structure, and relaxing or resizing it with learned potentials"}, "ground_state": {"method": "r²SCAN+rVV10", "program": "our DFT code", "energy_above_hull_meV_per_atom": 4, "magnetic_order": "none"}, "run_times": {"this_property": ["Our DFT code, r²SCAN+rVV10 single point with Bader charges (17 atoms, 200 k-points): 56 s on 16 vCPUs (Intel Xeon)."]}}